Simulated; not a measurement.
{"material": "amorphous Si₈₇Sc₁₃ oxynitride with 23% N", "family": "silicate, aluminate and oxynitride glasses", "design": {"Al": 0, "Mg": 0, "Sr": 0, "La": 0, "Y": 0, "Sc": 13, "Ta": 0, "Ti": 0, "nitrogen": 23}, "nominal_atomic_percent": {"Si": 31.8, "Sc": 4.75, "O": 48.85, "N": 14.59}, "method": "One small cell of this glass, which a learned potential quenched from the melt. r²SCAN in the DFT code relaxed the atoms without spin, in a cell whose volume the potential had set, and HSE06 was run on the result. A gap lies between a cell's highest filled and lowest empty levels at Γ, so tail and defect states count. The formation energy is from the elements' crystals and O₂ and N₂ molecules, with no correction. The quench is many orders of magnitude faster than any real melt's, and the glass has no hydrogen or pores, so a deposited film may be denser or lighter. This composition may crystallise, unmix or lose nitrogen when it is really melted.", "check_against_measurements": "None of these values has been checked against measurements.", "atoms_in_the_cell": {"N": 12, "O": 40, "Sc": 4, "Si": 26}, "shows_crystalline_order": false, "formation_energy_ev_per_atom": -2.477, "r2scan_gap_ev": 3.271, "hse06_gap_ev": 4.353, "relaxation": {"converged": true, "steps": 7, "energy_change_ev": -0.13, "largest_force_left_ev_per_angstrom": 0.058}, "structure_from_the_learned_potential": {"cubic_cell_side_angstrom": 10.283, "positions_angstrom": {"N": [[9.85, 1.11, 9.818], [6.72, 9.378, 2.961], [3.951, 6.075, 7.824], [8.295, 8.714, 5.338], [3.102, 7.298, 5.907], [3.688, 3.359, 6.846], [5.948, 7.175, 5.795], [7.359, 2.95, 4.482], [1.945, 0.778, 0.268], [7.409, 2.744, 9.6], [0.736, 6.659, 4.668], [8.687, 7.314, 2.911]], "O": [[4.683, 2.173, 4.491], [3.582, 7.283, 0.8], [5.26, 4.647, 3.904], [1.415, 3.432, 10.222], [6.146, 1.964, 6.66], [8.343, 3.417, 7.037], [2.863, 4.964, 1.465], [6.143, 2.848, 2.164], [0.022, 0.085, 4.524], [6.04, 6.788, 1.926], [6.034, 4.332, 7.888], [4.038, 3.93, 9.521], [5.892, 6.523, 9.618], [1.431, 2.269, 8.01], [2.19, 0.967, 2.919], [2.39, 9.683, 8.162], [9.745, 4.834, 3.495], [0.243, 9.748, 1.977], [3.887, 0.669, 6.528], [0.993, 3.197, 5.561], [7.074, 0.657, 0.653], [3.588, 2.575, 1.238], [4.738, 8.755, 7.724], [5.654, 8.857, 0.433], [1.54, 4.949, 7.167], [8.111, 7.401, 0.233], [4.588, 0.435, 1.666], [8.201, 5.323, 8.862], [0.432, 8.874, 9.714], [0.965, 6.693, 1.952], [8.55, 1.006, 6.171], [1.293, 7.286, 7.954], [7.653, 7.691, 7.869], [2.057, 8.921, 3.839], [8.483, 6.041, 5.942], [9.008, 2.159, 1.665], [10.273, 9.439, 7.073], [7.958, 5.091, 1.486], [3.211, 6.765, 3.323], [4.555, 0.862, 9.116]], "Sc": [[8.275, 3.581, 2.7], [10.077, 4.901, 5.585], [5.54, 2.135, 0.143], [5.229, 6.493, 3.953]], "Si": [[2.183, 7.459, 4.509], [7.537, 3.911, 8.402], [4.608, 2.051, 6.119], [7.483, 6.739, 9.16], [7.751, 6.637, 1.625], [9.384, 9.969, 5.831], [7.612, 7.344, 6.254], [1.934, 3.317, 6.837], [4.615, 7.405, 6.825], [2.378, 6.372, 7.218], [8.386, 1.717, 0.25], [10.176, 6.397, 3.225], [1.065, 1.958, 9.56], [3.94, 10.177, 7.98], [7.612, 2.321, 6.011], [2.907, 3.787, 0.416], [7.942, 8.639, 3.69], [1.018, 8.861, 8.193], [0.469, 10.154, 0.407], [5.804, 3.115, 3.737], [5.205, 7.341, 0.556], [6.08, 9.951, 1.554], [1.09, 10.117, 3.345], [4.445, 4.457, 7.977], [3.056, 1.056, 1.543], [2.574, 6.484, 1.816]]}}, "structure_relaxed_by_dft": {"cubic_cell_side_angstrom": 10.283, "positions_angstrom": {"N": [[9.854, 1.104, 9.83], [6.765, 9.415, 2.961], [3.95, 6.067, 7.789], [8.319, 8.706, 5.343], [3.128, 7.299, 5.879], [3.678, 3.337, 6.847], [5.974, 7.149, 5.799], [7.391, 2.952, 4.493], [1.953, 0.783, 0.267], [7.415, 2.756, 9.65], [0.737, 6.681, 4.658], [8.668, 7.289, 2.918]], "O": [[4.698, 2.191, 4.493], [3.572, 7.252, 0.778], [5.318, 4.648, 3.923], [1.367, 3.428, 0.006], [6.141, 1.944, 6.661], [8.313, 3.392, 7.078], [2.845, 4.954, 1.51], [6.146, 2.863, 2.166], [10.252, 0.099, 4.462], [6.027, 6.787, 1.935], [5.998, 4.29, 7.944], [3.961, 3.97, 9.525], [5.883, 6.55, 9.612], [1.427, 2.315, 8.036], [2.186, 0.971, 2.908], [2.414, 9.714, 8.186], [9.775, 4.835, 3.479], [0.27, 9.722, 1.948], [3.885, 0.648, 6.496], [0.968, 3.163, 5.567], [7.048, 0.651, 0.643], [3.584, 2.582, 1.236], [4.748, 8.754, 7.719], [5.615, 8.856, 0.458], [1.545, 4.958, 7.117], [8.09, 7.403, 0.246], [4.594, 0.451, 1.688], [8.158, 5.322, 8.862], [0.447, 8.871, 9.686], [0.963, 6.713, 1.942], [8.567, 1.011, 6.194], [1.313, 7.308, 7.908], [7.66, 7.704, 7.876], [2.044, 8.953, 3.852], [8.513, 6.034, 5.964], [8.97, 2.086, 1.701], [0.052, 9.475, 7.033], [7.95, 5.072, 1.489], [3.204, 6.807, 3.306], [4.586, 0.893, 9.074]], "Sc": [[8.303, 3.555, 2.689], [10.073, 4.882, 5.547], [5.55, 2.135, 0.15], [5.192, 6.468, 3.985]], "Si": [[2.176, 7.49, 4.51], [7.512, 3.893, 8.424], [4.612, 2.037, 6.113], [7.478, 6.75, 9.164], [7.733, 6.609, 1.626], [9.392, 9.98, 5.817], [7.635, 7.334, 6.263], [1.925, 3.313, 6.824], [4.64, 7.405, 6.813], [2.385, 6.367, 7.174], [8.379, 1.697, 0.261], [10.182, 6.398, 3.221], [1.062, 1.97, 9.577], [3.962, 10.187, 7.96], [7.607, 2.312, 6.022], [2.871, 3.794, 0.438], [7.957, 8.632, 3.694], [1.048, 8.881, 8.169], [0.494, 10.152, 0.389], [5.844, 3.1, 3.747], [5.195, 7.334, 0.566], [6.077, 9.951, 1.561], [1.082, 10.131, 3.325], [4.416, 4.444, 7.979], [3.065, 1.065, 1.542], [2.564, 6.485, 1.817]]}}, "run_times": ["a learned potential's quench at 7 K/ps in LAMMPS, 4 melts to a run, 4 runs (397 to 402 atoms): 5,108 to 6,185 s each on 4 vCPUs (AMD EPYC).", "a learned potential's quench of 6 small cells in LAMMPS (82 atoms): 358 s on 4 vCPUs (AMD EPYC).", "r²SCAN relaxation, 6 runs (82 atoms): 38 to 91 s each on 16 vCPUs (AMD EPYC, Intel Xeon).", "r²SCAN single point, 6 runs (82 atoms): 8 to 13 s each on 16 vCPUs (AMD EPYC).", "HSE06 single point, 6 runs (82 atoms): 16 to 39 s each on 16 vCPUs (AMD EPYC, Intel Xeon)."]}